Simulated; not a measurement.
{"material": "P2₁/m HfTe₃(001) on Pmc2₁ AlInN₂(100) [wurtzite (11-20)]", "family": "metals on semiconductors and insulators", "design": {"substrate": "AlInN2", "film": "HfTe3", "fit": 1}, "method": "One abrupt interface between two stoichiometric slabs in vacuum, at 0 K, with the film strained to the substrate. Indices are on the axes of each space group's standard setting. Each crystal was relaxed beforehand in r²SCAN+rVV10 in VASP. The learned potential PET-MAD ranked its faces and endings, and with D3 chose the arrangement, and but for magnetic metals and some other magnets set the film's thinning and inner displacements and each slab's far face, which DFT holds as they are. r²SCAN+rVV10 in our DFT code (PAW, 480 eV, dipole correction) relaxed up to 6 Å on each side of the interface, and the same atoms of each slab alone, for up to three pairs of endings. The values are those of the pair with the highest work of separation less the cost of its two cuts, which is the potential's less what the bare slabs gain in DFT. Band edges are those of the unstrained bulk crystals in HSE06, plus any spin–orbit shift from r²SCAN in VASP, lined up by the atoms' potentials in each slab's middle, and followed to the interface along any field there.", "check_against_measurements": {"summary": "The barriers were compared with published measurements on 249 pairs, whatever face was measured and with a pair's two barriers related by its measured gap, and were 0.45 eV off for electrons and 0.53 for holes (root mean square), with the largest misses on wide gaps. Their differences between two substrates under one metal beat predicting none, though for electrons only narrowly without the gaps of over 5 eV, but those between two metals on one substrate didn't: they were 0.44 eV off against 0.38, though 70% of those measured at 0.2 eV or more had the right sign. The works were compared with those of 62 pairs, mostly from liquid drops on ceramics or glass and then raised by 28% (the median by which the solid metals' calculated surface energies exceed their liquids' measured surface tensions), and were 0.76 J/m² too high on average, most of all on nitrides, SiC and diamond, and their differences were worse than predicting none (1.04 against 0.54 J/m²). The dipole is unchecked. Where two metals' barriers were calculated to differ by 0.65 eV or more, the measured difference was typically a third of that, so a ranking of metals is the calculation's, and may not hold in real contacts. The 25 electron barriers that were calculated at 0.6 eV or less, with 1.5 eV or more for holes, were 0.5 eV too low on average. About a fifth of the library was added after this comparison: most of its magnets, ordered alloys and semimetals, every crystal of over 24 atoms, and those with Pr, Nd or a noble gas. Eleven electron barriers with those metals, seven of them Cr's, were then 0.77 eV off, or 0.43 without Cr on BN, which was 2.2 eV too low. Three more were stopped unfinished.", "properties": {"electron barrier": {"bar": "missed, with an error in a change of substrate of 0.63 eV, against a bar of 0.40 and 1.31 for predicting no change", "least_change_taken_as_resolved": "0.65 eV"}, "hole barrier": {"bar": "missed, with an error in a change of substrate of 0.80 eV, against a bar of 0.40 and 1.71 for predicting no change", "least_change_taken_as_resolved": "0.8 eV"}}, "failed": {"a barrier's change between two metals on one substrate": "an error of 0.44 eV, against a bar of 0.40 and 0.38 for predicting no change", "work of separation": "an error in a change of 1.04 J/m², against a bar of 0.45 and 0.54 for predicting no change"}}, "known_limit": "Against measurements of liquid metals on crystals with a gap, this method's works of separation did worse than predicting no change. They are those of ideal, clean faces, and can be many times the measured ones, above all on diamond, SiC and nitrides.", "warnings": ["Under this face, AlInN₂'s ordered cell has planes with unlike shares of In and Al, where a random alloy's are alike. So its bare levels and the values belong to this ordering and ending, and needn't be the alloy's.", "AlInN₂ is a small ordered cell, which stands for a crystal whose mixed atoms are usually disordered. Its gap and band edges may differ from a random one's by a few tenths of an eV.", "Nothing tests how far the two crystals would react in time, or whether this interface could be grown. Other faces, endings or oxygen contents can give very different values."], "substrate": {"formula": "AlInN2", "space_group": "Pmc2_1", "lattice_lengths_A": [3.288, 5.762, 5.368], "face": "(100)", "cells_in_the_ending": 1, "outer_planes_before_relaxing": "In₂N₂, Al₂N₂ at 1.6 Å", "on_the_relaxed_bare_face": "each element's outermost atom lies at a depth of 0.0 Å for N, 0.0 Å for In and 1.6 Å for Al", "hse06_gap_eV": 2.51, "r2scan_rvv10_gap_without_spin_orbit_coupling_eV": 1.75, "spin_orbit_coupling_included": true, "bare_ionisation_energy_eV": 5.72, "bare_electron_affinity_eV": 3.2}, "film": {"formula": "HfTe3", "space_group": "P2_1/m", "lattice_lengths_A": [5.902, 3.93, 10.174], "face": "(001)", "cells_in_the_ending": 1, "outer_planes_before_relaxing": "Te₂, Hf at 1.7 Å, Te at 2.8 Å", "on_the_relaxed_bare_face": "each element's outermost atom lies at a depth of 0.0 Å for Te and 1.7 Å for Hf", "note": "The lattice lengths are the unstrained crystal's, and the bare levels the strained film's.", "bare_work_function_eV": 4.93}, "fit": "4 cells of HfTe₃(001) on 3 of AlInN₂(100), with [100] along [010], in 92.8 Å² and 208 atoms; the film is strained by +2.4% and −2.4% in the plane and −0.4% along its normal", "values": {"electron_barrier_eV": 1.72, "hole_barrier_eV": 0.79, "work_of_separation_J_per_m2": 0.54, "shortest_distance_across_A": 3.0, "interface_dipole_eV": 0.01}, "standard_errors": {}, "definitions": {"electron_barrier_eV": "The substrate's conduction edge less the Fermi level.", "hole_barrier_eV": "The Fermi level less the substrate's valence edge.", "work_of_separation_J_per_m2": "The energy to part the interface into two relaxed slabs, with the film still strained.", "shortest_distance_across_A": "The shortest distance between an atom of the substrate and one of the film.", "interface_dipole_eV": "How far joining raises the film's levels against the substrate's, from where a common vacuum level puts them."}, "search": ["the learned potential PET-MAD, with D3's dispersion, relaxed 32 placings of 2 pairs of endings, and has a work of separation of 0.60 J/m² for this one", "AlInN₂ ends, before relaxing and in one cell of its face, in In₂N₂, Al₂N₂ at 1.6 Å", "HfTe₃ ends, before relaxing and in one cell of its face, in Te₂, Hf at 1.7 Å, Te at 2.8 Å", "AlInN₂'s indices are on its ordered cell's axes, and its (100) is the (11-20) face of its parent wurtzite"], "other_endings": ["in the same DFT with AlInN₂ ending in Al₂N₂, In₂N₂ at 1.6 Å, which ranks 0.10 J/m² behind: electron barrier 1.17 eV, hole barrier 1.34 eV, dipole −0.52 eV and work of separation 0.44 J/m², with a bare ionisation energy of 6.79 eV for AlInN₂ and Te–Al nearest across (its joined cell's furthest atom, of Al, moved 0.38 Å)"], "bonding": "shortest distance across 3.00 Å (Te–In, the film's atom first); contacts within 1.17 times their covalent radii and 0.7 Å of both atoms' shortest: Te–In 4.3 per nm² at 3.00–3.24 Å", "structure": {"cell_A": [[0.0, 5.762, 0.0], [-16.105, 0.0, 0.0], [0.0, 0.0, 51.2]], "symbols": "Al Al N N In In N N Al Al N N In In N N Al Al N N In In N N Al Al N N In In N N Al Al N N In In N N Al Al N N In In N N Al Al N N In In N N Al Al N N In In N N Al Al N N In In N N Al Al N N In In N N Al Al N N In In N N Al Al N N In In N N Al Al N N In In N N Al Al N N In In N N Al Al N N In In N N Al Al N N In In N N Al Al N N In In N N Al Al N N In In N N Te Te Hf Te Te Hf Te Te Te Te Hf Te Te Hf Te Te Te Te Hf Te Te Hf Te Te Te Te Hf Te Te Hf Te Te Te Te Hf Te Te Hf Te Te Te Te Hf Te Te Hf Te Te Te Te Hf Te Te Hf Te Te Te Te Hf Te Te Hf Te Te", "substrate_atoms": 144, "positions_from_the_learned_potential_A": [[-7.98, 3.59, 7.07], [-10.66, 2.18, 7.07], [-6.23, 3.67, 6.76], [-8.91, 2.1, 6.76], [-10.76, 4.79, 8.34], [-8.08, 0.98, 8.34], [-8.59, 4.67, 8.47], [-5.9, 1.09, 8.47], [-8.04, 3.79, 10.1], [-10.72, 1.97, 10.1], [-6.15, 3.68, 10.05], [-8.83, 2.08, 10.05], [-10.73, 4.75, 11.72], [-8.05, 1.01, 11.72], [-8.55, 4.67, 11.72], [-5.87, 1.09, 11.72], [-8.04, 3.81, 13.36], [-10.73, 1.96, 13.36], [-6.16, 3.65, 13.36], [-8.85, 2.11, 13.36], [-10.73, 4.75, 15.0], [-8.05, 1.01, 15.0], [-8.55, 4.67, 15.0], [-5.87, 1.09, 15.0], [-8.04, 3.81, 16.65], [-10.73, 1.96, 16.65], [-6.16, 3.65, 16.65], [-8.85, 2.11, 16.65], [-10.73, 4.75, 18.29], [-8.05, 1.01, 18.29], [-8.55, 4.67, 18.29], [-5.87, 1.09, 18.29], [-8.04, 3.81, 19.94], [-10.73, 1.96, 19.94], [-6.16, 3.65, 19.94], [-8.85, 2.11, 19.94], [-10.76, 4.75, 21.6], [-8.07, 1.01, 21.6], [-8.57, 4.67, 21.54], [-5.89, 1.09, 21.55], [-8.07, 3.83, 23.21], [-10.78, 1.93, 23.22], [-6.2, 3.65, 23.24], [-8.9, 2.13, 23.25], [-10.69, 4.79, 24.81], [-8.08, 0.99, 24.85], [-8.62, 4.75, 24.71], [-6.0, 1.04, 24.73], [-2.61, 3.59, 7.07], [-5.29, 2.18, 7.07], [-0.86, 3.67, 6.76], [-3.54, 2.1, 6.76], [-5.39, 4.79, 8.34], [-2.71, 0.98, 8.34], [-3.22, 4.67, 8.47], [-0.54, 1.09, 8.47], [-2.67, 3.79, 10.1], [-5.35, 1.97, 10.1], [-0.78, 3.68, 10.05], [-3.47, 2.08, 10.05], [-5.36, 4.75, 11.72], [-2.68, 1.01, 11.72], [-3.18, 4.67, 11.72], [-0.5, 1.09, 11.72], [-2.67, 3.81, 13.36], [-5.36, 1.96, 13.36], [-0.8, 3.65, 13.36], [-3.48, 2.11, 13.36], [-5.36, 4.75, 15.0], [-2.68, 1.01, 15.0], [-3.18, 4.67, 15.0], [-0.5, 1.09, 15.0], [-2.67, 3.81, 16.65], [-5.36, 1.96, 16.65], [-0.8, 3.65, 16.65], [-3.48, 2.11, 16.65], [-5.36, 4.75, 18.29], [-2.68, 1.01, 18.29], [-3.18, 4.67, 18.29], [-0.5, 1.09, 18.29], [-2.67, 3.81, 19.94], [-5.36, 1.96, 19.94], [-0.8, 3.65, 19.94], [-3.48, 2.11, 19.94], [-5.38, 4.76, 21.59], [-2.7, 1.01, 21.6], [-3.2, 4.67, 21.54], [-0.52, 1.09, 21.54], [-2.72, 3.83, 23.22], [-5.41, 1.95, 23.22], [-0.84, 3.62, 23.25], [-3.52, 2.13, 23.26], [-5.38, 4.8, 24.84], [-2.64, 0.96, 24.81], [-3.3, 4.76, 24.72], [-0.56, 1.0, 24.71], [-13.35, 3.59, 7.07], [-16.03, 2.18, 7.07], [-11.6, 3.67, 6.76], [-14.28, 2.1, 6.76], [-0.03, 4.79, 8.34], [-13.45, 0.98, 8.34], [-13.96, 4.67, 8.47], [-11.27, 1.09, 8.47], [-13.4, 3.79, 10.1], [-16.09, 1.97, 10.1], [-11.52, 3.68, 10.05], [-14.2, 2.08, 10.05], [-16.1, 4.75, 11.72], [-13.42, 1.01, 11.72], [-13.92, 4.67, 11.72], [-11.24, 1.09, 11.72], [-13.41, 3.81, 13.36], [-16.09, 1.96, 13.36], [-11.53, 3.65, 13.36], [-14.22, 2.11, 13.36], [-16.1, 4.75, 15.0], [-13.42, 1.01, 15.0], [-13.92, 4.67, 15.0], [-11.24, 1.09, 15.0], [-13.41, 3.81, 16.65], [-16.09, 1.96, 16.65], [-11.53, 3.65, 16.65], [-14.22, 2.11, 16.65], [-16.1, 4.75, 18.29], [-13.42, 1.01, 18.29], [-13.92, 4.67, 18.29], [-11.24, 1.09, 18.29], [-13.41, 3.81, 19.94], [-16.09, 1.96, 19.94], [-11.53, 3.65, 19.94], [-14.22, 2.11, 19.94], [-0.02, 4.75, 21.6], [-13.43, 1.0, 21.59], [-13.94, 4.67, 21.55], [-11.26, 1.09, 21.54], [-13.46, 3.81, 23.23], [-0.02, 1.93, 23.21], [-11.58, 3.63, 23.26], [-14.25, 2.11, 23.24], [-0.02, 4.76, 24.85], [-13.44, 0.96, 24.84], [-14.05, 4.71, 24.74], [-11.36, 1.0, 24.72], [-15.72, 2.97, 44.44], [-15.72, 0.03, 44.4], [-1.63, 4.37, 42.78], [-1.63, 1.49, 41.59], [-15.72, 4.36, 40.61], [-15.72, 1.49, 39.43], [-1.63, 0.08, 37.81], [-1.63, 2.87, 37.75], [-15.72, 4.37, 34.42], [-15.72, 1.39, 34.36], [-1.63, 5.75, 32.74], [-1.63, 2.88, 31.56], [-15.73, 5.75, 30.57], [-15.72, 2.87, 29.4], [-1.71, 1.43, 27.8], [-1.53, 4.26, 27.63], [-3.64, 2.97, 44.44], [-3.64, 0.03, 44.4], [-5.65, 4.37, 42.78], [-5.65, 1.49, 41.59], [-3.64, 4.36, 40.61], [-3.64, 1.49, 39.43], [-5.66, 0.08, 37.81], [-5.65, 2.87, 37.75], [-3.64, 4.37, 34.42], [-3.64, 1.39, 34.36], [-5.65, 5.75, 32.74], [-5.66, 2.89, 31.56], [-3.64, 5.76, 30.57], [-3.64, 2.91, 29.41], [-5.63, 1.49, 27.83], [-5.69, 4.33, 27.75], [-7.66, 2.97, 44.44], [-7.67, 0.03, 44.4], [-9.68, 4.37, 42.78], [-9.68, 1.49, 41.59], [-7.67, 4.36, 40.61], [-7.67, 1.49, 39.43], [-9.68, 0.08, 37.81], [-9.68, 2.87, 37.75], [-7.67, 4.37, 34.42], [-7.67, 1.39, 34.36], [-9.68, 5.75, 32.74], [-9.68, 2.86, 31.55], [-7.67, 5.75, 30.57], [-7.67, 2.87, 29.4], [-9.58, 1.48, 27.63], [-9.76, 4.31, 27.8], [-11.69, 2.97, 44.44], [-11.69, 0.03, 44.4], [-13.7, 4.37, 42.78], [-13.71, 1.49, 41.59], [-11.69, 4.36, 40.61], [-11.69, 1.49, 39.43], [-13.71, 0.08, 37.81], [-13.71, 2.87, 37.75], [-11.69, 4.37, 34.42], [-11.69, 1.39, 34.36], [-13.71, 5.75, 32.74], [-13.71, 2.85, 31.56], [-11.69, 5.74, 30.57], [-11.7, 2.84, 29.41], [-13.74, 1.4, 27.75], [-13.68, 4.24, 27.83]], "relaxed_positions_A": [[-7.98, 3.59, 7.07], [-10.66, 2.18, 7.07], [-6.23, 3.67, 6.76], [-8.91, 2.1, 6.76], [-10.76, 4.79, 8.34], [-8.08, 0.98, 8.34], [-8.59, 4.67, 8.47], [-5.9, 1.09, 8.47], [-8.04, 3.79, 10.1], [-10.72, 1.97, 10.1], [-6.15, 3.68, 10.05], [-8.83, 2.08, 10.05], [-10.73, 4.75, 11.72], [-8.05, 1.01, 11.72], [-8.55, 4.67, 11.72], [-5.87, 1.09, 11.72], [-8.04, 3.81, 13.36], [-10.73, 1.96, 13.36], [-6.16, 3.65, 13.36], [-8.85, 2.11, 13.36], [-10.73, 4.75, 15.0], [-8.05, 1.01, 15.0], [-8.55, 4.67, 15.0], [-5.87, 1.09, 15.0], [-8.04, 3.81, 16.65], [-10.73, 1.96, 16.65], [-6.16, 3.65, 16.65], [-8.85, 2.11, 16.65], [-10.73, 4.75, 18.29], [-8.05, 1.01, 18.29], [-8.55, 4.67, 18.29], [-5.87, 1.09, 18.29], [-8.04, 3.81, 19.94], [-10.73, 1.96, 19.94], [-6.16, 3.65, 19.94], [-8.85, 2.11, 19.94], [-10.75, 4.74, 21.59], [-8.07, 1.02, 21.59], [-8.57, 4.67, 21.55], [-5.88, 1.1, 21.56], [-8.07, 3.82, 23.22], [-10.76, 1.93, 23.22], [-6.19, 3.65, 23.24], [-8.89, 2.13, 23.26], [-10.69, 4.81, 24.78], [-8.05, 0.98, 24.83], [-8.6, 4.73, 24.75], [-5.96, 1.06, 24.78], [-2.61, 3.59, 7.07], [-5.29, 2.18, 7.07], [-0.86, 3.67, 6.76], [-3.54, 2.1, 6.76], [-5.39, 4.79, 8.34], [-2.71, 0.98, 8.34], [-3.22, 4.67, 8.47], [-0.54, 1.09, 8.47], [-2.67, 3.79, 10.1], [-5.35, 1.97, 10.1], [-0.78, 3.68, 10.05], [-3.47, 2.08, 10.05], [-5.36, 4.75, 11.72], [-2.68, 1.01, 11.72], [-3.18, 4.67, 11.72], [-0.5, 1.09, 11.72], [-2.67, 3.81, 13.36], [-5.36, 1.96, 13.36], [-0.8, 3.65, 13.36], [-3.48, 2.11, 13.36], [-5.36, 4.75, 15.0], [-2.68, 1.01, 15.0], [-3.18, 4.67, 15.0], [-0.5, 1.09, 15.0], [-2.67, 3.81, 16.65], [-5.36, 1.96, 16.65], [-0.8, 3.65, 16.65], [-3.48, 2.11, 16.65], [-5.36, 4.75, 18.29], [-2.68, 1.01, 18.29], [-3.18, 4.67, 18.29], [-0.5, 1.09, 18.29], [-2.67, 3.81, 19.94], [-5.36, 1.96, 19.94], [-0.8, 3.65, 19.94], [-3.48, 2.11, 19.94], [-5.38, 4.75, 21.58], [-2.7, 1.02, 21.59], [-3.19, 4.67, 21.55], [-0.52, 1.09, 21.55], [-2.71, 3.83, 23.22], [-5.4, 1.95, 23.23], [-0.83, 3.63, 23.26], [-3.52, 2.13, 23.26], [-5.36, 4.81, 24.81], [-2.64, 0.95, 24.78], [-3.28, 4.74, 24.75], [-0.55, 1.03, 24.75], [-13.35, 3.59, 7.07], [-16.03, 2.18, 7.07], [-11.6, 3.67, 6.76], [-14.28, 2.1, 6.76], [-0.03, 4.79, 8.34], [-13.45, 0.98, 8.34], [-13.96, 4.67, 8.47], [-11.27, 1.09, 8.47], [-13.4, 3.79, 10.1], [-16.09, 1.97, 10.1], [-11.52, 3.68, 10.05], [-14.2, 2.08, 10.05], [-16.1, 4.75, 11.72], [-13.42, 1.01, 11.72], [-13.92, 4.67, 11.72], [-11.24, 1.09, 11.72], [-13.41, 3.81, 13.36], [-16.09, 1.96, 13.36], [-11.53, 3.65, 13.36], [-14.22, 2.11, 13.36], [-16.1, 4.75, 15.0], [-13.42, 1.01, 15.0], [-13.92, 4.67, 15.0], [-11.24, 1.09, 15.0], [-13.41, 3.81, 16.65], [-16.09, 1.96, 16.65], [-11.53, 3.65, 16.65], [-14.22, 2.11, 16.65], [-16.1, 4.75, 18.29], [-13.42, 1.01, 18.29], [-13.92, 4.67, 18.29], [-11.24, 1.09, 18.29], [-13.41, 3.81, 19.94], [-16.09, 1.96, 19.94], [-11.53, 3.65, 19.94], [-14.22, 2.11, 19.94], [-0.01, 4.75, 21.59], [-13.43, 1.01, 21.58], [-13.93, 4.67, 21.56], [-11.25, 1.09, 21.55], [-13.45, 3.81, 23.23], [-0.02, 1.94, 23.22], [-11.57, 3.63, 23.26], [-14.25, 2.11, 23.24], [0.0, 4.78, 24.83], [-13.41, 0.95, 24.81], [-14.02, 4.7, 24.78], [-11.33, 1.02, 24.75], [-15.71, 2.97, 44.51], [-15.71, 0.03, 44.47], [-1.62, 4.37, 42.85], [-1.62, 1.5, 41.66], [-15.72, 4.37, 40.68], [-15.72, 1.49, 39.5], [-1.62, 0.09, 37.88], [-1.62, 2.87, 37.82], [-15.72, 4.37, 34.49], [-15.71, 1.4, 34.43], [-1.62, 5.75, 32.81], [-1.63, 2.89, 31.63], [-15.72, 5.75, 30.66], [-15.72, 2.88, 29.49], [-1.69, 1.45, 27.9], [-1.51, 4.22, 27.64], [-3.63, 2.97, 44.51], [-3.64, 0.03, 44.47], [-5.65, 4.37, 42.85], [-5.65, 1.5, 41.66], [-3.64, 4.37, 40.68], [-3.64, 1.49, 39.5], [-5.65, 0.09, 37.88], [-5.65, 2.87, 37.82], [-3.64, 4.37, 34.49], [-3.64, 1.4, 34.43], [-5.65, 5.75, 32.81], [-5.65, 2.89, 31.64], [-3.64, 5.76, 30.65], [-3.65, 2.89, 29.5], [-5.61, 1.47, 27.92], [-5.7, 4.25, 27.74], [-7.66, 2.97, 44.51], [-7.66, 0.03, 44.47], [-9.67, 4.37, 42.85], [-9.68, 1.5, 41.66], [-7.66, 4.37, 40.68], [-7.66, 1.49, 39.5], [-9.68, 0.09, 37.88], [-9.68, 2.87, 37.82], [-7.66, 4.37, 34.49], [-7.66, 1.4, 34.43], [-9.68, 5.75, 32.81], [-9.68, 2.86, 31.63], [-7.66, 5.75, 30.66], [-7.66, 2.87, 29.49], [-9.56, 1.53, 27.65], [-9.74, 4.3, 27.9], [-11.69, 2.97, 44.51], [-11.69, 0.03, 44.47], [-13.7, 4.37, 42.85], [-13.7, 1.5, 41.66], [-11.69, 4.37, 40.68], [-11.69, 1.49, 39.5], [-13.7, 0.09, 37.88], [-13.7, 2.87, 37.82], [-11.69, 4.37, 34.49], [-11.69, 1.4, 34.43], [-13.7, 5.75, 32.81], [-13.7, 2.86, 31.64], [-11.69, 5.75, 30.65], [-11.7, 2.86, 29.5], [-13.75, 1.5, 27.74], [-13.67, 4.28, 27.92]], "largest_force_eV_per_A": 0.027}, "run_times": ["structure search with the learned potential PET-MAD and D3 (208 atoms): 710 s on 16 vCPUs (AMD EPYC).", "r²SCAN+rVV10 potentials and edges of a bulk crystal in our DFT code (8 atoms): 5 s on 16 vCPUs (AMD EPYC).", "HSE06 band edges of a bulk crystal in our DFT code (8 atoms): 9 s on 16 vCPUs (AMD EPYC).", "r²SCAN+rVV10 relaxation of a slab in our DFT code, 5 runs (64 to 208 atoms): 123 to 1,848 s each on 16 vCPUs (AMD EPYC).", "r²SCAN+rVV10 single point of a slab in our DFT code, 5 runs (64 to 208 atoms): 70 to 721 s each on 16 vCPUs (AMD EPYC, Intel Xeon)."]}